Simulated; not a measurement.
{"material": "P6₃/mmc WB₂(0001) on P2₁/c Ca₃WO₆(010)", "family": "metals on semiconductors and insulators", "design": {"substrate": "Ca3WO6", "film": "WB2", "fit": 1}, "method": "One abrupt interface between two stoichiometric slabs in vacuum, at 0 K, with the film strained to the substrate. Indices are on the axes of each space group's standard setting. Each crystal was relaxed beforehand in r²SCAN+rVV10 in VASP. The learned potential PET-MAD ranked its faces and endings, and with D3 chose the arrangement, and but for magnetic metals and some other magnets set the film's thinning and inner displacements and each slab's far face, which DFT holds as they are. r²SCAN+rVV10 in our DFT code (PAW, 480 eV, dipole correction) relaxed up to 6 Å on each side of the interface, and the same atoms of each slab alone, for up to three pairs of endings. The values are those of the pair with the highest work of separation less the cost of its two cuts, which is the potential's less what the bare slabs gain in DFT. Band edges are those of the unstrained bulk crystals in HSE06, plus any spin–orbit shift from r²SCAN in VASP, lined up by the atoms' potentials in each slab's middle, and followed to the interface along any field there.", "check_against_measurements": {"summary": "The barriers were compared with published measurements on 249 pairs, whatever face was measured and with a pair's two barriers related by its measured gap, and were 0.45 eV off for electrons and 0.53 for holes (root mean square), with the largest misses on wide gaps. Their differences between two substrates under one metal beat predicting none, though for electrons only narrowly without the gaps of over 5 eV, but those between two metals on one substrate didn't: they were 0.44 eV off against 0.38, though 70% of those measured at 0.2 eV or more had the right sign. The works were compared with those of 62 pairs, mostly from liquid drops on ceramics or glass and then raised by 28% (the median by which the solid metals' calculated surface energies exceed their liquids' measured surface tensions), and were 0.76 J/m² too high on average, most of all on nitrides, SiC and diamond, and their differences were worse than predicting none (1.04 against 0.54 J/m²). The dipole is unchecked. Where two metals' barriers were calculated to differ by 0.65 eV or more, the measured difference was typically a third of that, so a ranking of metals is the calculation's, and may not hold in real contacts. The 25 electron barriers that were calculated at 0.6 eV or less, with 1.5 eV or more for holes, were 0.5 eV too low on average. About a fifth of the library was added after this comparison: most of its magnets, ordered alloys and semimetals, every crystal of over 24 atoms, and those with Pr, Nd or a noble gas. Eleven electron barriers with those metals, seven of them Cr's, were then 0.77 eV off, or 0.43 without Cr on BN, which was 2.2 eV too low. Three more were stopped unfinished.", "properties": {"electron barrier": {"bar": "missed, with an error in a change of substrate of 0.63 eV, against a bar of 0.40 and 1.31 for predicting no change", "least_change_taken_as_resolved": "0.65 eV"}, "hole barrier": {"bar": "missed, with an error in a change of substrate of 0.80 eV, against a bar of 0.40 and 1.71 for predicting no change", "least_change_taken_as_resolved": "0.8 eV"}}, "failed": {"a barrier's change between two metals on one substrate": "an error of 0.44 eV, against a bar of 0.40 and 0.38 for predicting no change", "work of separation": "an error in a change of 1.04 J/m², against a bar of 0.45 and 0.54 for predicting no change"}}, "known_limit": "Against measurements of liquid metals on crystals with a gap, this method's works of separation did worse than predicting no change. They are those of ideal, clean faces, and can be many times the measured ones, above all on diamond, SiC and nitrides.", "warnings": ["Nothing tests how far the two crystals would react in time, or whether this interface could be grown. Other faces, endings or oxygen contents can give very different values."], "caution": "Some of these results are doubtful; see the notes after them.", "substrate": {"formula": "Ca3WO6", "space_group": "P2_1/c", "lattice_lengths_A": [5.518, 5.811, 9.664], "face": "(010)", "cells_in_the_ending": 1, "outer_planes_before_relaxing": "O₂, CaO at 1.0 Å, CaW at 1.3 Å, CaO at 1.6 Å", "on_the_relaxed_bare_face": "each element's outermost atom lies at a depth of 0.0 Å for O, 0.7 Å for Ca and 1.2 Å for W", "hse06_gap_eV": 4.62, "r2scan_rvv10_gap_without_spin_orbit_coupling_eV": 3.63, "spin_orbit_coupling_included": true, "bare_ionisation_energy_eV": 7.36, "bare_electron_affinity_eV": 2.74}, "film": {"formula": "WB2", "space_group": "P6_3/mmc", "lattice_lengths_A": [3.006, 3.006, 13.93], "face": "(0001)", "cells_in_the_ending": 1, "outer_planes_before_relaxing": "W, B at 1.6 Å, B at 2.2 Å", "on_the_relaxed_bare_face": "each element's outermost atom lies at a depth of 0.0 Å for W and 1.5 Å for B", "note": "The lattice lengths are the unstrained crystal's, and the bare levels the strained film's.", "bare_work_function_eV": 4.9}, "fit": "11 cells of WB₂(0001) on 2 of Ca₃WO₆(010), with [5-4-10] along [101], in 87.9 Å² and 272 atoms; the film is strained by +3.6% and −1.4% in the plane and −0.5% along its normal", "values": {"electron_barrier_eV": 0.47, "hole_barrier_eV": 4.15, "work_of_separation_J_per_m2": 2.19, "shortest_distance_across_A": 1.91, "interface_dipole_eV": 1.69}, "standard_errors": {}, "definitions": {"electron_barrier_eV": "The substrate's conduction edge less the Fermi level.", "hole_barrier_eV": "The Fermi level less the substrate's valence edge.", "work_of_separation_J_per_m2": "The energy to part the interface into two relaxed slabs, with the film still strained.", "shortest_distance_across_A": "The shortest distance between an atom of the substrate and one of the film.", "interface_dipole_eV": "How far joining raises the film's levels against the substrate's, from where a common vacuum level puts them."}, "search": ["the learned potential PET-MAD, with D3's dispersion, relaxed 64 placings of 4 pairs of endings, and has a work of separation of 2.61 J/m² for this one", "Ca₃WO₆ ends, before relaxing and in one cell of its face, in O₂, CaO at 1.0 Å, CaW at 1.3 Å, CaO at 1.6 Å", "WB₂ ends, before relaxing and in one cell of its face, in W, B at 1.6 Å, B at 2.2 Å"], "other_endings": ["in the same DFT with Ca₃WO₆ ending in O, O at 0.6 Å, CaO at 1.3 Å, CaW at 1.6 Å (the cut goes through a plane of O₂, and leaves it partly filled, with O), which ranks 0.33 J/m² behind: electron barrier 0.30 eV, hole barrier 4.32 eV, dipole +1.80 eV and work of separation 1.90 J/m², with a bare ionisation energy of 7.42 eV for Ca₃WO₆ and W–O nearest across (its joined cell's furthest atom, of O, moved 0.58 Å; less sure, for charge in r²SCAN's own bands)", "in the same DFT with WB₂ ending in B₂, W at 1.6 Å, which ranks 0.77 J/m² behind: electron barrier 1.75 eV, hole barrier 2.87 eV, dipole +1.92 eV and work of separation 1.39 J/m², with a bare work function of 6.41 eV for WB₂ and B–O nearest across (its joined cell's furthest atom, of O, moved 0.92 Å)"], "bonding": "shortest distance across 1.91 Å (W–O, the film's atom first); contacts within 1.17 times their covalent radii and 0.7 Å of both atoms' shortest: W–O 14.8 per nm² at 1.91–2.47 Å, W–W 3.4 per nm² at 2.72–2.88 Å, W–Ca 2.3 per nm² at 2.99–3.19 Å", "structure": {"cell_A": [[-0.049, 7.967, 0.0], [-11.036, 0.0, 0.0], [0.0, 0.0, 48.0]], "symbols": "O O Ca O Ca W O Ca O O O O Ca O Ca W O Ca O O O O Ca O Ca W O Ca O O O O Ca O Ca W O Ca O O O O Ca O Ca W O Ca O O O O Ca O Ca W O Ca O O O O Ca O Ca W O Ca O O O O Ca O Ca W O Ca O O O O Ca O Ca W O Ca O O O O Ca O Ca W O Ca O O O O Ca O Ca W O Ca O O O O Ca O Ca W O Ca O O O O Ca O Ca W O Ca O O O O Ca O Ca W O Ca O O B B W B B W B B W B B W B B W B B W B B W B B W B B W B B W B B W B B W B B W B B W B B W B B W B B W B B W B B W B B W B B W B B W B B W B B W B B W B B W B B W B B W B B W B B W B B W B B W B B W B B W B B W B B W B B W B B W B B W B B W B B W B B W B B W B B W", "substrate_atoms": 140, "positions_from_the_learned_potential_A": [[-4.91, 3.94, 7.36], [-4.29, 0.2, 7.44], [-10.89, 5.95, 8.08], [-2.21, 1.77, 7.89], [-2.85, 3.96, 8.03], [-2.84, 0.15, 8.54], [-3.1, 6.21, 8.52], [-5.52, 2.08, 8.34], [-1.1, 7.69, 9.07], [-1.0, 4.57, 9.63], [-3.58, 0.57, 10.12], [-3.91, 3.69, 10.15], [-2.7, 5.79, 10.87], [-0.62, 2.21, 10.77], [-5.59, 0.04, 11.16], [-11.04, 3.99, 11.12], [-4.94, 5.82, 11.44], [-2.81, 2.2, 11.59], [-1.57, 4.34, 12.23], [-1.89, 7.4, 12.47], [-4.62, 3.42, 12.77], [-4.33, 0.4, 13.05], [-0.13, 6.02, 13.72], [-2.13, 1.79, 13.76], [-2.78, 3.98, 14.07], [-2.76, 0.0, 14.07], [-3.44, 6.17, 14.38], [-5.44, 1.94, 14.42], [-1.24, 7.56, 15.09], [-0.95, 4.55, 15.37], [-3.68, 0.57, 15.67], [-3.97, 3.58, 15.96], [-2.7, 5.93, 16.63], [-0.65, 2.19, 16.67], [-5.52, 0.0, 16.98], [-0.02, 3.98, 16.98], [-4.91, 5.78, 17.29], [-2.86, 2.04, 17.32], [-1.6, 4.39, 17.99], [-1.89, 7.4, 18.28], [-4.62, 3.42, 18.58], [-4.33, 0.4, 18.87], [-0.13, 6.02, 19.53], [-2.13, 1.79, 19.57], [-2.78, 3.98, 19.88], [-2.76, 0.0, 19.88], [-3.44, 6.17, 20.19], [-5.44, 1.94, 20.23], [-1.24, 7.56, 20.9], [-0.95, 4.55, 21.18], [-3.63, 0.55, 21.54], [-4.02, 3.7, 21.68], [-2.73, 5.85, 22.39], [-0.55, 2.15, 22.55], [-5.54, 7.93, 22.78], [-11.06, 4.0, 22.78], [-4.86, 5.72, 23.3], [-2.84, 2.24, 22.95], [-1.71, 4.2, 23.73], [-2.22, 6.6, 24.85], [-4.53, 3.23, 24.21], [-4.71, 0.21, 25.0], [-11.05, 5.94, 25.39], [-2.28, 1.29, 24.98], [-3.22, 4.53, 25.43], [-3.15, 7.88, 25.86], [-4.23, 6.22, 26.69], [-5.72, 2.11, 25.68], [-0.64, 7.48, 27.14], [-1.56, 4.7, 27.12], [-10.43, 3.94, 7.36], [-9.81, 0.2, 7.44], [-5.37, 5.95, 8.08], [-7.72, 1.77, 7.89], [-8.37, 3.96, 8.03], [-8.35, 0.15, 8.54], [-8.62, 6.21, 8.52], [-11.04, 2.08, 8.34], [-6.62, 7.69, 9.07], [-6.52, 4.57, 9.63], [-9.1, 0.57, 10.12], [-9.43, 3.69, 10.15], [-8.22, 5.79, 10.87], [-6.13, 2.21, 10.77], [-0.07, 0.04, 11.16], [-5.52, 3.99, 11.12], [-10.46, 5.82, 11.44], [-8.33, 2.2, 11.59], [-7.08, 4.34, 12.23], [-7.41, 7.4, 12.47], [-10.14, 3.42, 12.77], [-9.85, 0.4, 13.05], [-5.65, 6.02, 13.72], [-7.65, 1.79, 13.76], [-8.3, 3.98, 14.07], [-8.28, 0.0, 14.07], [-8.95, 6.17, 14.38], [-10.96, 1.94, 14.42], [-6.75, 7.56, 15.09], [-6.46, 4.55, 15.37], [-9.2, 0.57, 15.67], [-9.49, 3.58, 15.96], [-8.22, 5.93, 16.63], [-6.17, 2.19, 16.67], [0.0, 0.0, 16.98], [-5.54, 3.98, 16.98], [-10.43, 5.78, 17.29], [-8.38, 2.04, 17.32], [-7.12, 4.39, 17.99], [-7.41, 7.4, 18.28], [-10.14, 3.42, 18.58], [-9.85, 0.4, 18.87], [-5.65, 6.02, 19.53], [-7.65, 1.79, 19.57], [-8.3, 3.98, 19.88], [-8.28, 0.0, 19.88], [-8.95, 6.17, 20.19], [-10.96, 1.94, 20.23], [-6.75, 7.56, 20.9], [-6.46, 4.55, 21.18], [-9.26, 0.53, 21.48], [-9.48, 3.57, 21.86], [-8.27, 6.02, 22.45], [-6.15, 2.18, 22.47], [-11.07, 7.97, 22.78], [-5.6, 4.01, 22.77], [-10.56, 5.83, 23.1], [-8.27, 1.76, 23.13], [-7.15, 4.39, 23.79], [-7.47, 7.58, 23.86], [-10.28, 3.68, 24.53], [-10.11, 0.3, 24.88], [-6.24, 6.31, 25.3], [-7.91, 1.85, 25.44], [-8.39, 4.03, 25.72], [-8.66, 0.25, 26.14], [-8.68, 6.26, 26.16], [-0.29, 2.04, 25.64], [-6.87, 7.85, 27.13], [-6.25, 4.32, 26.42], [-10.97, 4.14, 40.63], [-10.62, 2.45, 40.64], [-9.29, 3.66, 39.08], [-10.6, 2.47, 37.5], [-9.28, 3.66, 36.84], [-10.6, 2.47, 35.29], [-10.94, 4.16, 33.71], [-9.27, 3.68, 33.71], [-10.61, 2.46, 32.17], [-9.3, 3.66, 30.6], [-10.63, 2.43, 29.94], [-9.4, 3.59, 28.49], [-8.95, 1.96, 40.63], [-8.6, 0.27, 40.64], [-7.27, 1.48, 39.08], [-8.58, 0.3, 37.5], [-7.26, 1.49, 36.84], [-8.58, 0.3, 35.29], [-8.92, 1.99, 33.71], [-7.25, 1.51, 33.71], [-8.58, 0.28, 32.12], [-7.28, 1.47, 30.56], [-8.62, 0.23, 29.87], [-7.34, 1.55, 28.41], [-9.98, 7.03, 40.63], [-9.63, 5.34, 40.64], [-8.3, 6.55, 39.08], [-9.62, 5.37, 37.5], [-8.3, 6.56, 36.84], [-9.62, 5.37, 35.29], [-9.96, 7.06, 33.71], [-8.28, 6.58, 33.71], [-9.62, 5.37, 32.17], [-8.3, 6.53, 30.53], [-9.64, 5.36, 29.93], [-8.43, 6.4, 28.3], [-5.94, 2.69, 40.63], [-5.59, 1.0, 40.64], [-4.26, 2.21, 39.08], [-5.58, 1.02, 37.5], [-4.26, 2.22, 36.84], [-5.58, 1.02, 35.29], [-5.92, 2.71, 33.71], [-4.24, 2.23, 33.71], [-5.58, 1.02, 32.13], [-4.24, 2.24, 30.57], [-5.56, 1.04, 29.91], [-4.16, 2.13, 28.42], [-6.98, 7.76, 40.63], [-6.63, 6.07, 40.64], [-5.3, 7.28, 39.08], [-6.61, 6.09, 37.5], [-5.29, 7.28, 36.84], [-6.61, 6.09, 35.29], [-6.95, 7.78, 33.71], [-5.28, 7.3, 33.71], [-6.61, 6.09, 32.08], [-5.29, 7.29, 30.46], [-6.64, 6.04, 29.81], [-5.05, 7.48, 28.27], [-7.96, 4.86, 40.63], [-7.61, 3.17, 40.64], [-6.28, 4.38, 39.08], [-7.6, 3.2, 37.5], [-6.28, 4.39, 36.84], [-7.6, 3.19, 35.29], [-7.94, 4.89, 33.71], [-6.26, 4.41, 33.71], [-7.6, 3.19, 32.15], [-6.28, 4.4, 30.54], [-7.62, 3.21, 29.95], [-6.29, 4.08, 28.28], [-2.94, 3.41, 40.63], [-2.59, 1.72, 40.64], [-1.26, 2.93, 39.08], [-2.57, 1.75, 37.5], [-1.25, 2.94, 36.84], [-2.57, 1.75, 35.29], [-2.91, 3.44, 33.71], [-1.24, 2.96, 33.71], [-2.57, 1.75, 32.17], [-1.25, 2.94, 30.59], [-2.53, 1.78, 29.95], [-1.25, 3.03, 28.44], [-3.92, 0.52, 40.63], [-3.62, 6.79, 40.64], [-2.24, 0.04, 39.08], [-3.61, 6.82, 37.5], [-2.24, 0.04, 36.84], [-3.61, 6.82, 35.29], [-3.9, 0.54, 33.71], [-2.22, 0.06, 33.71], [-3.61, 6.82, 32.14], [-2.21, 0.05, 30.61], [-3.56, 6.86, 29.9], [-2.13, 0.14, 28.42], [-4.96, 5.59, 40.63], [-4.61, 3.89, 40.64], [-3.28, 5.11, 39.08], [-4.59, 3.92, 37.5], [-3.27, 5.11, 36.84], [-4.59, 3.92, 35.29], [-4.93, 5.61, 33.71], [-3.26, 5.13, 33.71], [-4.6, 3.93, 32.13], [-3.28, 5.13, 30.55], [-4.59, 3.94, 29.88], [-3.24, 5.21, 28.4], [-0.92, 1.24, 40.63], [-0.62, 7.52, 40.64], [-10.27, 0.76, 39.08], [-0.6, 7.54, 37.5], [-10.27, 0.77, 36.84], [-0.6, 7.54, 35.29], [-0.89, 1.27, 33.71], [-10.25, 0.79, 33.71], [-0.59, 7.54, 32.17], [-10.25, 0.74, 30.57], [-0.57, 7.53, 29.97], [-10.29, 0.72, 28.36], [-1.95, 6.31, 40.63], [-1.6, 4.62, 40.64], [-0.27, 5.83, 39.08], [-1.59, 4.64, 37.5], [-0.27, 5.84, 36.84], [-1.59, 4.64, 35.29], [-1.93, 6.34, 33.71], [-0.25, 5.86, 33.71], [-1.6, 4.64, 32.17], [-0.27, 5.84, 30.62], [-1.61, 4.66, 29.96], [-0.31, 5.81, 28.47]], "relaxed_positions_A": [[-4.91, 3.94, 7.36], [-4.29, 0.2, 7.44], [-10.89, 5.95, 8.08], [-2.21, 1.77, 7.89], [-2.85, 3.96, 8.03], [-2.84, 0.15, 8.54], [-3.1, 6.21, 8.52], [-5.52, 2.08, 8.34], [-1.1, 7.69, 9.07], [-1.0, 4.57, 9.63], [-3.58, 0.57, 10.12], [-3.91, 3.69, 10.15], [-2.7, 5.79, 10.87], [-0.62, 2.21, 10.77], [-5.59, 0.04, 11.16], [-11.04, 3.99, 11.12], [-4.94, 5.82, 11.44], [-2.81, 2.2, 11.59], [-1.57, 4.34, 12.23], [-1.89, 7.4, 12.47], [-4.62, 3.42, 12.77], [-4.33, 0.4, 13.05], [-0.13, 6.02, 13.72], [-2.13, 1.79, 13.76], [-2.78, 3.98, 14.07], [-2.76, 0.0, 14.07], [-3.44, 6.17, 14.38], [-5.44, 1.94, 14.42], [-1.24, 7.56, 15.09], [-0.95, 4.55, 15.37], [-3.68, 0.57, 15.67], [-3.97, 3.58, 15.96], [-2.7, 5.93, 16.63], [-0.65, 2.19, 16.67], [-5.52, 0.0, 16.98], [-0.02, 3.98, 16.98], [-4.91, 5.78, 17.29], [-2.86, 2.04, 17.32], [-1.6, 4.39, 17.99], [-1.89, 7.4, 18.28], [-4.62, 3.42, 18.58], [-4.33, 0.4, 18.87], [-0.13, 6.02, 19.53], [-2.13, 1.79, 19.57], [-2.78, 3.98, 19.88], [-2.76, 0.0, 19.88], [-3.44, 6.17, 20.19], [-5.44, 1.94, 20.23], [-1.24, 7.56, 20.9], [-0.95, 4.55, 21.18], [-3.65, 0.57, 21.5], [-4.01, 3.7, 21.68], [-2.72, 5.79, 22.43], [-0.55, 2.14, 22.5], [-5.52, 7.93, 22.81], [-11.05, 3.98, 22.79], [-4.85, 5.71, 23.31], [-2.84, 2.21, 22.96], [-1.71, 4.13, 23.73], [-2.21, 6.49, 24.89], [-4.54, 3.21, 24.2], [-4.71, 0.22, 25.03], [-11.04, 5.98, 25.42], [-2.22, 1.14, 24.86], [-3.24, 4.51, 25.46], [-3.13, 7.81, 25.89], [-4.22, 6.2, 26.7], [-5.72, 2.1, 25.72], [-0.55, 7.46, 27.19], [-1.5, 4.65, 27.14], [-10.43, 3.94, 7.36], [-9.81, 0.2, 7.44], [-5.37, 5.95, 8.08], [-7.72, 1.77, 7.89], [-8.37, 3.96, 8.03], [-8.35, 0.15, 8.54], [-8.62, 6.21, 8.52], [-11.04, 2.08, 8.34], [-6.62, 7.69, 9.07], [-6.52, 4.57, 9.63], [-9.1, 0.57, 10.12], [-9.43, 3.69, 10.15], [-8.22, 5.79, 10.87], [-6.13, 2.21, 10.77], [-0.07, 0.04, 11.16], [-5.52, 3.99, 11.12], [-10.46, 5.82, 11.44], [-8.33, 2.2, 11.59], [-7.08, 4.34, 12.23], [-7.41, 7.4, 12.47], [-10.14, 3.42, 12.77], [-9.85, 0.4, 13.05], [-5.65, 6.02, 13.72], [-7.65, 1.79, 13.76], [-8.3, 3.98, 14.07], [-8.28, 0.0, 14.07], [-8.95, 6.17, 14.38], [-10.96, 1.94, 14.42], [-6.75, 7.56, 15.09], [-6.46, 4.55, 15.37], [-9.2, 0.57, 15.67], [-9.49, 3.58, 15.96], [-8.22, 5.93, 16.63], [-6.17, 2.19, 16.67], [0.0, 0.0, 16.98], [-5.54, 3.98, 16.98], [-10.43, 5.78, 17.29], [-8.38, 2.04, 17.32], [-7.12, 4.39, 17.99], [-7.41, 7.4, 18.28], [-10.14, 3.42, 18.58], [-9.85, 0.4, 18.87], [-5.65, 6.02, 19.53], [-7.65, 1.79, 19.57], [-8.3, 3.98, 19.88], [-8.28, 0.0, 19.88], [-8.95, 6.17, 20.19], [-10.96, 1.94, 20.23], [-6.75, 7.56, 20.9], [-6.46, 4.55, 21.18], [-9.27, 0.52, 21.46], [-9.48, 3.57, 21.84], [-8.27, 6.0, 22.45], [-6.15, 2.18, 22.45], [-11.1, 7.97, 22.82], [-5.6, 4.0, 22.79], [-10.58, 5.82, 23.09], [-8.27, 1.73, 23.13], [-7.14, 4.39, 23.78], [-7.46, 7.56, 23.8], [-10.26, 3.66, 24.51], [-10.1, 0.31, 24.87], [-6.25, 6.33, 25.33], [-7.91, 1.87, 25.37], [-8.37, 4.03, 25.75], [-8.65, 0.31, 26.15], [-8.66, 6.32, 26.15], [-0.36, 2.02, 25.62], [-6.86, 7.89, 27.1], [-6.24, 4.33, 26.41], [-10.92, 4.15, 40.68], [-10.57, 2.46, 40.69], [-9.24, 3.67, 39.13], [-10.56, 2.48, 37.55], [-9.24, 3.68, 36.89], [-10.56, 2.48, 35.34], [-10.9, 4.18, 33.76], [-9.22, 3.7, 33.76], [-10.56, 2.46, 32.21], [-9.25, 3.66, 30.62], [-10.59, 2.44, 29.97], [-9.34, 3.6, 28.55], [-8.9, 1.98, 40.68], [-8.55, 0.29, 40.69], [-7.22, 1.5, 39.13], [-8.54, 0.31, 37.55], [-7.22, 1.5, 36.89], [-8.54, 0.31, 35.34], [-8.88, 2.0, 33.76], [-7.2, 1.52, 33.76], [-8.54, 0.3, 32.15], [-7.24, 1.48, 30.6], [-8.58, 0.24, 29.9], [-7.23, 1.51, 28.45], [-9.94, 7.05, 40.68], [-9.59, 5.36, 40.69], [-8.26, 6.57, 39.13], [-9.57, 5.38, 37.55], [-8.25, 6.57, 36.89], [-9.57, 5.38, 35.34], [-9.91, 7.07, 33.76], [-8.24, 6.59, 33.76], [-9.57, 5.38, 32.22], [-8.26, 6.53, 30.53], [-9.6, 5.35, 29.96], [-8.41, 6.43, 28.34], [-5.9, 2.7, 40.68], [-5.55, 1.01, 40.69], [-4.22, 2.22, 39.13], [-5.53, 1.04, 37.55], [-4.21, 2.23, 36.89], [-5.53, 1.03, 35.34], [-5.87, 2.73, 33.76], [-4.2, 2.25, 33.76], [-5.55, 1.02, 32.16], [-4.2, 2.25, 30.59], [-5.51, 1.05, 29.95], [-4.14, 2.17, 28.49], [-6.93, 7.77, 40.68], [-6.58, 6.08, 40.69], [-5.25, 7.29, 39.13], [-6.57, 6.11, 37.55], [-5.25, 7.3, 36.89], [-6.57, 6.1, 35.34], [-6.91, 7.8, 33.76], [-5.23, 7.32, 33.76], [-6.56, 6.1, 32.09], [-5.26, 7.3, 30.49], [-6.61, 6.06, 29.82], [-5.05, 7.48, 28.3], [-7.92, 4.87, 40.68], [-7.57, 3.18, 40.69], [-6.24, 4.4, 39.13], [-7.55, 3.21, 37.55], [-6.23, 4.4, 36.89], [-7.55, 3.21, 35.34], [-7.89, 4.9, 33.76], [-6.22, 4.42, 33.76], [-7.55, 3.21, 32.2], [-6.24, 4.39, 30.54], [-7.58, 3.2, 29.99], [-6.25, 4.05, 28.3], [-2.89, 3.43, 40.68], [-2.54, 1.74, 40.69], [-1.21, 2.95, 39.13], [-2.53, 1.76, 37.55], [-1.21, 2.95, 36.89], [-2.53, 1.76, 35.34], [-2.87, 3.45, 33.76], [-1.19, 2.97, 33.76], [-2.53, 1.75, 32.2], [-1.21, 2.95, 30.62], [-2.5, 1.79, 29.98], [-1.22, 3.03, 28.49], [-3.88, 0.53, 40.68], [-3.58, 6.81, 40.69], [-2.2, 0.05, 39.13], [-3.56, 6.83, 37.55], [-2.19, 0.06, 36.89], [-3.56, 6.83, 35.34], [-3.85, 0.55, 33.76], [-2.18, 0.07, 33.76], [-3.58, 6.84, 32.16], [-2.19, 0.06, 30.6], [-3.53, 6.87, 29.9], [-2.1, 0.17, 28.4], [-4.91, 5.6, 40.68], [-4.56, 3.91, 40.69], [-3.23, 5.12, 39.13], [-4.55, 3.93, 37.55], [-3.23, 5.13, 36.89], [-4.55, 3.93, 35.34], [-4.89, 5.62, 33.76], [-3.21, 5.14, 33.76], [-4.56, 3.94, 32.18], [-3.25, 5.14, 30.56], [-4.54, 3.94, 29.91], [-3.21, 5.2, 28.42], [-0.87, 1.25, 40.68], [-0.57, 7.53, 40.69], [-10.23, 0.77, 39.13], [-0.56, 7.55, 37.55], [-10.22, 0.78, 36.89], [-0.56, 7.55, 35.34], [-0.85, 1.28, 33.76], [-10.21, 0.8, 33.76], [-0.56, 7.56, 32.18], [-10.21, 0.76, 30.6], [-0.55, 7.54, 29.99], [-10.24, 0.72, 28.37], [-1.91, 6.32, 40.68], [-1.56, 4.63, 40.69], [-0.23, 5.84, 39.13], [-1.54, 4.66, 37.55], [-0.22, 5.85, 36.89], [-1.54, 4.66, 35.34], [-1.88, 6.35, 33.76], [-0.21, 5.87, 33.76], [-1.55, 4.66, 32.2], [-0.22, 5.85, 30.63], [-1.57, 4.68, 29.98], [-0.26, 5.81, 28.49]], "largest_force_eV_per_A": 0.053}, "notes_on_the_results": {"warnings": ["The joined cell has rearranged, moving an atom of O in Ca₃WO₆ by 1.2 Å, and another search could end elsewhere.", "The crystals have begun to react or mix, and the values include that. These atoms have lost at least half of their shortest bonds to their own crystal, and are bonded to the other: 1 O of Ca₃WO₆ (from W to W)."]}, "run_times": ["structure search with the learned potential PET-MAD and D3 (272 atoms): 1,416 s on 16 vCPUs (AMD EPYC).", "r²SCAN+rVV10 potentials and edges of a bulk crystal in our DFT code (20 atoms): 10 s on 16 vCPUs (Intel Xeon).", "HSE06 band edges of a bulk crystal in our DFT code (20 atoms): 14 s on 60 vCPUs (Intel Xeon).", "r²SCAN+rVV10 relaxation of a slab in our DFT code, 7 runs (132 to 272 atoms): 74 to 1,316 s each on 16 vCPUs (AMD EPYC, Intel Xeon).", "r²SCAN+rVV10 single point of a slab in our DFT code, 3 runs (272 atoms): 356 to 472 s each on 60 vCPUs (Intel Xeon).", "r²SCAN+rVV10 single point of a slab in our DFT code, 4 runs (132 to 140 atoms): 41 to 294 s each on 16 vCPUs (AMD EPYC)."]}